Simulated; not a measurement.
{"property": "nucleation of a metal on a surface: a small cluster, flat against heaped", "metal": "Fe", "atoms": 6, "substrate": "hydroxylated monoclinic HfO₂(-111), with 2.3 terminal OH and 2.3 bridging OH per nm²", "series": ["Fe clusters on hydroxylated monoclinic HfO₂(-111), with 2.3 terminal OH and 2.3 bridging OH per nm², by the number of atoms", "Clusters of 6 atoms on hydroxylated monoclinic HfO₂(-111), with 2.3 terminal OH and 2.3 bridging OH per nm², by the metal", "Clusters of 6 Fe atoms, by the substrate"], "slab": "The slab was cut from the bulk crystal, with 3 trilayers, of which the lowest is held. Water was split on it, at places that were sought with the learned potential PET-MAD and ranked in r²SCAN+rVV10. Its back has the same ending, which is held too. Its cell has 126 atoms. A terminal OH can lean over to bridge two Hf at almost no change of energy, so an adsorbate can move it. On the like face of ZrO₂ every OH is bridging.", "method": "Plane-wave PAW DFT, with a dipole correction, a 2×2 k-mesh and 0.03 eV of Gaussian smearing, from which the energies are extrapolated to none. r²SCAN+rVV10 (cutoff 570 eV) chose the structures. PBEsol (510 eV) and rev-vdW-DF2 (510 eV) relaxed those again wherever they give a value, with no wider search. All are on r²SCAN+rVV10's lattice. HSE06+D3(BJ) (510 eV) gives single points on r²SCAN+rVV10's structures. In the DFT code each final energy had a search for lower electronic states with collinear spins, which doesn't try every magnetic order. There is no spin–orbit, zero-point or thermal term, and no vibrations were calculated. The free atom is in each method's lowest state, which needn't be the real atom's.", "search": "The learned potentials PET-MAD-S v1.6.0 and PET-OMat-S v1.0.0 (with D3) and a third one relaxed 550 random, grown and altered starts, and any that split or came within 4.3 Å of its periodic image was dropped. r²SCAN+rVV10 at 450 eV on a 1×1 k-mesh shifted off Γ began to relax 28 of their low structures, and went on with 9, of which 3 had the full settings. A potential also chose some of the relaxations' steps, but every structure here ends on DFT's own forces (at most 0.06 eV/Å, or 0.08 in the other relaxed methods).", "definitions": "A cluster is heaped if an atom sits on top of others, or stands over 1.2 Å above one and clearly further from the slab, so an upright one counts. Any other is called flat, and can be tilted, puckered or even three-dimensional. Either may be a saddle. One under which a bond of the slab has parted counts apart, as reacted. Reactions, alloying and defects weren't searched for. But for their difference, the energies are of the lower of flat and heaped, and a positive binding is a gain.", "known_errors": "This method missed our own marks against measurements. In r²SCAN+rVV10, dimers' binding on metals had a median error of 47% (0.09 eV; always guessing the measured median gives 34%), too strong in 6 of 14, with the right sign in 10 of 11 changes over 0.1 eV. Lone atoms' binding, nearly all on metals, had a median error of 26% (0.53 eV; always guessing the measured median gives 15%), too strong in 21 of 26, with the right sign in 48 of 62 changes over 0.1 eV. Whether the flat cluster of six is the lower gave the observed wetting in 50 of 59 pairs, and wrongly said 'wets' in 9 and 'does not wet' in 0, while guessing that metals alone are wetted gets 50. No nitride, silica or passivated face was among these. A search of twice the effort from another seed, on 25 random pairs of this sort, ended over 0.1 eV lower for 8 of 129 structures and as much higher for 1 (by at most 1.2 eV, or 11% of that one's binding against free atoms). It found 6 forms that the first hadn't, and missed 3. With a denser mesh (and a metal one layer thicker) or a wider sheet, the binding per atom of 12 clusters of four against free atoms moved by at most 0.09 eV (2%). Heaped less flat moved by at most 0.11 eV (10% of its mean size), but for one case whose new search missed the lowest heap, by 2.0 eV.", "doubts": ["Some of these results are doubtful; see the notes after them."], "note": "Its flat form's atoms differ in height by 0.9 Å, so that form isn't a level layer.", "energies_eV": {"heaped less flat, for the whole cluster (positive if flat is lower)": {"r²SCAN+rVV10": -1.41, "PBEsol": -1.66, "rev-vdW-DF2": -1.65, "HSE06+D3(BJ)": -0.97}, "binding per atom, against lone adatoms": {"r²SCAN+rVV10": 1.01, "PBEsol": 1.53, "rev-vdW-DF2": 1.41, "HSE06+D3(BJ)": 0.62}, "binding of the last atom, against a lone adatom": {"r²SCAN+rVV10": 1.45, "PBEsol": 1.77, "rev-vdW-DF2": 1.69}, "energy per atom over the bulk metal": {"r²SCAN+rVV10": 1.78, "PBEsol": 1.98, "rev-vdW-DF2": 1.81}, "binding per atom, against free atoms": {"r²SCAN+rVV10": 3.1, "PBEsol": 3.68, "rev-vdW-DF2": 3.22, "HSE06+D3(BJ)": 2.24}, "binding against two clusters, of 4 and 2 atoms": {"r²SCAN+rVV10": 2.31, "rev-vdW-DF2": 2.01, "HSE06+D3(BJ)": 1.59}, "binding against two clusters, of 3 and 3 atoms": {"r²SCAN+rVV10": 2.26, "PBEsol": 2.32, "rev-vdW-DF2": 2.06}}, "agreement_on_the_sign": {"heaped less flat, for the whole cluster (positive if flat is lower)": "all 4 methods agree", "binding per atom, against lone adatoms": "all 4 methods agree"}, "reacted_over_the_lowest_intact_in_r²SCAN+rVV10_eV": -0.53, "structures_in_r²SCAN+rVV10": {"surface_cell_ang": [[11.87, 0.0], [-4.94, 11.03]], "flat": {"shape": "three-dimensional", "raised_atoms": 0, "distances_between_neighbours_ang": [2.19, 2.24, 2.27, 2.36, 2.46, 2.47, 2.49, 2.5, 3.18], "each_atom's_nearest_in_the_slab_ang": ["O 2.01", "O 1.97", "Hf 2.88, O 3.24", "O 1.99", "O 2.06, O 2.08", "O 2.06"], "heights_over_the_clean_slab's_highest_atom_but_H_ang": [0.63, 0.67, 1.38, 1.03, 0.48, 0.75], "largest_move_of_a_slab_atom_but_H_ang": 0.65, "bader_charge_e": 0.85, "atoms'_Hirshfeld_moments_muB": [2.9, 3.3, 2.9, 3.0, 3.1, 3.1], "moment_of_the_cell_muB": 18.0, "highest_filled_and_lowest_empty_level_on_the_mesh_from_the_vacuum_eV": [-3.46, -2.84], "binding_within_the_cluster_lifted_off_and_frozen_eV": 10.89, "binding_of_that_frozen_cluster_to_the_slab_eV": 6.33, "distance_to_its_periodic_image_ang": 5.7, "atoms_from_its_middle_ang": ["Fe 1.03 2.23 -0.19", "Fe -1.03 2.98 -0.15", "Fe -0.56 0.66 0.55", "Fe 0.99 -0.92 0.20", "Fe -1.10 -1.61 -0.34", "Fe 0.67 -3.34 -0.07"], "nearest_slab_atoms_ang": ["O -1.28 2.46 -2.04", "O 1.90 -0.30 -1.46", "O 2.97 2.16 -0.75", "O -1.03 -1.39 -2.39", "O 2.14 -4.63 -0.70", "O -3.13 -1.61 -0.78", "O 1.18 2.17 -2.55", "H 2.43 0.47 -1.16", "H -3.72 -1.16 -0.16", "H 2.92 -4.78 -0.15", "H 3.76 2.20 -0.21", "O 1.42 -2.81 -2.77", "Hf -0.60 -3.44 -2.64", "Hf -0.14 0.57 -2.30", "Hf 0.07 4.06 -2.60", "H -3.56 4.12 -0.97", "Hf -3.10 -0.96 -2.83", "O 0.53 -5.25 -2.76", "O -4.05 3.42 -1.42"]}, "heaped": {"shape": "three-dimensional", "raised_atoms": 3, "distances_between_neighbours_ang": [2.31, 2.31, 2.33, 2.36, 2.37, 2.38, 2.39, 2.39, 2.4, 2.44, 2.55, 2.86, 3.24], "each_atom's_nearest_in_the_slab_ang": ["O 2.09, O 2.12", "O 2.01", "O 2.01", "O 4.09", "H 2.99", "O 4.09"], "heights_over_the_clean_slab's_highest_atom_but_H_ang": [0.44, 0.62, 0.94, 2.77, 2.36, 2.4], "largest_move_of_a_slab_atom_but_H_ang": 2.28, "bader_charge_e": 0.39, "atoms'_Hirshfeld_moments_muB": [3.1, 2.9, 3.2, 3.6, 3.6, 3.6], "moment_of_the_cell_muB": 20.0, "highest_filled_and_lowest_empty_level_on_the_mesh_from_the_vacuum_eV": [-4.03, -3.3], "binding_within_the_cluster_lifted_off_and_frozen_eV": 14.21, "binding_of_that_frozen_cluster_to_the_slab_eV": 4.42, "distance_to_its_periodic_image_ang": 9.0, "atoms_from_its_middle_ang": ["Fe -0.45 1.56 -1.15", "Fe -0.68 -0.80 -0.97", "Fe 1.63 -0.86 -0.65", "Fe 0.17 -1.33 1.19", "Fe -1.48 0.57 0.77", "Fe 0.82 0.86 0.81"], "nearest_slab_atoms_ang": ["O 3.30 -1.59 -1.49", "O -0.91 -1.73 -2.74", "O -0.94 3.50 -1.78", "O 0.07 1.93 -3.17", "H -3.12 -0.09 -1.65", "H 4.13 -1.62 -1.00", "H -1.35 4.17 -1.22", "Hf 0.42 -0.07 -3.43", "O 1.55 -1.89 -3.45", "Hf -2.02 2.43 -3.56", "H 2.46 -3.64 -1.70", "O 2.44 0.53 -3.41", "O -3.70 -0.65 -2.21"]}, "reacted": {"shape": "three-dimensional", "distances_between_neighbours_ang": [2.3, 2.31, 2.35, 2.35, 2.37, 2.38, 2.39, 2.42, 2.43, 2.44, 2.51, 2.72], "each_atom's_nearest_in_the_slab_ang": ["O 2.00, O 2.10", "H 1.75, O 1.95", "O 2.02", "H 1.72", "H 2.97", "O 1.91"], "heights_over_the_clean_slab's_highest_atom_but_H_ang": [0.48, 0.71, 0.84, 2.6, 2.61, 1.67], "slab_bonds_parted": {"H–O": 1}, "largest_move_of_a_slab_atom_but_H_ang": 0.68, "bader_charge_e": 1.45, "atoms'_Hirshfeld_moments_muB": [2.8, 2.7, 2.9, 3.2, 3.0, 3.3], "moment_of_the_cell_muB": 18.0, "highest_filled_and_lowest_empty_level_on_the_mesh_from_the_vacuum_eV": [-3.57, -2.89], "distance_to_its_periodic_image_ang": 8.3, "atoms_from_its_middle_ang": ["Fe 0.46 1.29 -1.00", "Fe -0.11 -1.07 -0.78", "Fe 2.14 -0.42 -0.64", "Fe -1.43 -1.10 1.11", "Fe 0.51 0.29 1.13", "Fe -1.57 1.01 0.19"], "nearest_slab_atoms_ang": ["H -0.56 -2.36 0.32", "O -1.43 2.15 -1.33", "O -0.29 -1.75 -2.60", "O 0.72 2.00 -2.86", "O 3.81 -1.30 -1.36", "H -2.70 -0.60 -1.23", "H 4.60 -1.40 -0.82", "Hf 1.05 -0.10 -3.31", "O 3.04 0.51 -3.40", "O 2.14 -1.93 -3.40", "Hf -1.48 2.33 -3.29", "O -3.11 -0.69 -2.13"]}}, "states_in_HSE06+D3(BJ)": {"flat": {"moment_of_the_cell_muB": 18.0, "highest_filled_and_lowest_empty_level_on_the_mesh_from_the_vacuum_eV": [-3.64, -2.49]}, "heaped": {"moment_of_the_cell_muB": 20.0, "highest_filled_and_lowest_empty_level_on_the_mesh_from_the_vacuum_eV": [-4.11, -2.54]}, "clean slab": {"band_edges_from_the_vacuum_on_a_2x2_mesh_through_Gamma_eV": [-7.74, -1.76]}, "D3's_part_of_heaped_less_flat_which_can_jump_with_coordination_eV": 0.6}, "lone_adatom": {"binding_against_the_free_atom_eV": {"r²SCAN+rVV10": 2.09, "PBEsol": 2.14, "rev-vdW-DF2": 1.81, "HSE06+D3(BJ)": 1.62}, "in_r²SCAN+rVV10": {"each_atom's_nearest_in_the_slab_ang": ["O 1.99, O 2.06"], "heights_over_the_clean_slab's_highest_atom_but_H_ang": [0.47], "largest_move_of_a_slab_atom_but_H_ang": 0.24, "bader_charge_e": 0.3, "atoms'_Hirshfeld_moments_muB": [3.9], "moment_of_the_cell_muB": 4.0, "highest_filled_and_lowest_empty_level_on_the_mesh_from_the_vacuum_eV": [-4.2, -2.43]}}, "free_atom's_unpaired_electrons": {"r²SCAN+rVV10": 4.0, "PBEsol": 4.0, "rev-vdW-DF2": 4.0, "HSE06+D3(BJ)": 4.0}, "bulk_metal_cohesive_energy_eV": {"r²SCAN+rVV10": 4.88, "PBEsol": 5.66, "rev-vdW-DF2": 5.03}, "clean_slab_in_r²SCAN+rVV10": {"band_edges_from_the_vacuum_on_a_2x2_mesh_through_Gamma_eV": [-7.01, -2.15]}, "other_runs": "Those of the lone adatom, the clean slab and the other references are in this pair's record of two atoms, and each smaller cluster's in its own.", "notes_on_the_results": {"doubts": ["With 3, 5 and 6 Fe a reacted structure lies lower in r²SCAN+rVV10, so the intact ones that the energies use are only metastable.", "The program questioned the state or energy of the heaped cluster in HSE06+D3(BJ) (lost_charge_order)."]}, "run_times": ["relaxations with a learned potential, and not DFT, 5 runs (132 atoms): 2 to 41 s each on one shared H100.", "search for a cluster's structures on the learned potential PET-MAD-S v1.6.0 (132 atoms): 2,486 s on 8 vCPUs (AMD EPYC).", "search for a cluster's structures on the learned potential PET-OMat-S v1.0.0 (132 atoms): 977 s on 8 vCPUs (AMD EPYC).", "r²SCAN+rVV10 points of a first look at a cluster, in the DFT code, 14 runs (132 atoms): 13 to 18 s each on one H100.", "r²SCAN+rVV10 points of a first look at a cluster (first steps chosen on PET-MAD-S v1.6.0, corrected to them), in the DFT code, 8 runs (132 atoms): 25 to 35 s each on one H100.", "r²SCAN+rVV10 points of a first look at a cluster (first steps chosen on PET-OMat-S v1.0.0, corrected to them), in the DFT code, 6 runs (132 atoms): 24 to 28 s each on one H100.", "r²SCAN+rVV10 points that relax a cluster (first steps chosen on PET-OMat-S v1.0.0, corrected to them), in the DFT code, 4 runs (132 atoms): 32 to 90 s each on one H100.", "r²SCAN+rVV10 points that relax a cluster (first steps chosen on PET-MAD-S v1.6.0, corrected to them), in the DFT code (132 atoms): 82 s on one H100.", "r²SCAN+rVV10 points that relax a cluster, in the DFT code, 4 runs (132 atoms): 17 to 45 s each on one H100.", "r²SCAN+rVV10 points that relax a cluster, with the search for lower states, in the DFT code, 3 runs (132 atoms): 113 to 140 s each on one H100.", "PBEsol points that relax a cluster, with the search for lower states, in the DFT code, 2 runs (132 atoms): 84 to 85 s each on one H100.", "rev-vdW-DF2 points that relax a cluster, with the search for lower states, in the DFT code, 2 runs (132 atoms): 99 to 108 s each on one H100.", "HSE06+D3(BJ) single point of a cluster on its slab, with the search for lower states, in the DFT code, 2 runs (132 atoms): 648 to 659 s each on one H100.", "r²SCAN+rVV10 single points of a cluster lifted off its slab, with the search for lower states, in the DFT code, 2 runs (6 atoms): 18 to 30 s each on one H100."]}